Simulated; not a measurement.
{"material": "Fm-3m BaF₂(111) on Ibam SiS₂(100)", "family": "junctions of semiconductors and insulators", "design": {"substrate": "SiS2", "film": "BaF2", "fit": 1}, "method": "One abrupt interface between two stoichiometric slabs in vacuum, at 0 K, with the film strained to the substrate. Indices are on the axes of each space group's standard setting. Each crystal was relaxed beforehand in r²SCAN+rVV10 in VASP. The learned potential PET-MAD ranked its faces and endings, and with D3 chose the arrangement, and but for magnetic metals and some other magnets set the film's thinning and inner displacements and each slab's far face, which DFT holds as they are. r²SCAN+rVV10 in our DFT code (PAW, 480 eV, dipole correction) relaxed up to 6 Å on each side of the interface, and the same atoms of each slab alone, for up to three pairs of endings. The values are those of the pair with the highest work of separation less the cost of its two cuts, which is the potential's less what the bare slabs gain in DFT. Band edges are those of the unstrained bulk crystals in HSE06, plus any spin–orbit shift from r²SCAN in VASP, lined up by the atoms' potentials in each slab's middle, and followed to the interface along any field there.", "check_against_measurements": {"summary": "The valence offsets were compared with published measurements on 103 pairs, whatever face was measured, and the conduction offsets on 40, many of them derived from measured gaps. They were 0.91 and 0.93 eV off (root mean square). Half of the valence offsets were within 0.38 eV, but 19 missed by over 1 eV, and the worst by 3.9 eV. Sorted afterwards, those with a face that is said to be made neutral by a partly filled plane, or with a warning of a field, did no better than predicting no change, and those with a gap of over 6 eV were about 1.2 eV off. The work and the dipole are unchecked. About a fifth of the library was added after this comparison: most of its magnets, ordered alloys and semimetals, every crystal of over 24 atoms, and those with Pr, Nd or a noble gas.", "properties": {"valence offset": {"bar": "missed, with a mean error in a change of 0.92 eV, against a bar of 0.35 and 1.76 for predicting no change", "least_change_taken_as_resolved": "0.95 eV"}, "conduction offset": {"bar": "missed, with a mean error in a change of 0.70 eV, against a bar of 0.35 and 1.42 for predicting no change", "least_change_taken_as_resolved": "0.95 eV"}}}, "known_limit": "Our DFT code often warns that a k-mesh, which is shifted off Γ, lacks the crystal's symmetry. For 107 bulk crystals with that warning, the HSE06 gaps were within 0.1 eV of VASP's. Its effect on the slabs is untested.", "warnings": ["Nothing tests how far the two crystals would react in time, or whether this interface could be grown. Other faces, endings or oxygen contents can give very different values."], "substrate": {"formula": "SiS2", "space_group": "Ibam", "lattice_lengths_A": [5.58, 9.494, 5.525], "face": "(100)", "cells_in_the_ending": 1, "outer_planes_before_relaxing": "S₂, Si₂ at 1.2 Å, S₂ at 2.3 Å, S₂ at 2.8 Å", "on_the_relaxed_bare_face": "each element's outermost atom lies at a depth of 0.0 Å for S and 1.2 Å for Si", "hse06_gap_eV": 3.88, "r2scan_rvv10_gap_without_spin_orbit_coupling_eV": 3.13, "spin_orbit_coupling_included": false, "bare_ionisation_energy_eV": 6.87, "bare_electron_affinity_eV": 3.0}, "film": {"formula": "BaF2", "space_group": "Fm-3m", "lattice_lengths_A": [6.155, 6.155, 6.155], "face": "(111)", "cells_in_the_ending": 1, "outer_planes_before_relaxing": "F, Ba at 0.9 Å, F at 1.8 Å", "on_the_relaxed_bare_face": "each element's outermost atom lies at a depth of 0.0 Å for F and 1.0 Å for Ba", "note": "The lattice lengths are the unstrained crystal's, and the bare levels the strained film's.", "hse06_gap_eV": 8.84, "r2scan_rvv10_gap_without_spin_orbit_coupling_eV": 7.31, "spin_orbit_coupling_included": true, "bare_ionisation_energy_eV": 9.43, "bare_electron_affinity_eV": 0.59}, "fit": "7 cells of BaF₂(111) on 2 of SiS₂(100), with [12-3] along [01-1], in 104.9 Å² and 210 atoms; the film is strained by −4.0% and −4.8% in the plane and +4.2% along its normal", "values": {"valence_offset_eV": -2.43, "conduction_offset_eV": 2.53, "work_of_separation_J_per_m2": 0.15, "shortest_distance_across_A": 3.12, "interface_dipole_eV": 0.13, "alignment": "straddling (type I), with the lower conduction edge in SiS₂ and the higher valence edge in SiS₂"}, "standard_errors": {}, "definitions": {"valence_offset_eV": "The film's valence edge less the substrate's.", "conduction_offset_eV": "The film's conduction edge less the substrate's.", "work_of_separation_J_per_m2": "The energy to part the interface into two relaxed slabs, with the film still strained.", "shortest_distance_across_A": "The shortest distance between an atom of the substrate and one of the film.", "interface_dipole_eV": "How far joining raises the film's levels against the substrate's, from where a common vacuum level puts them."}, "search": ["the learned potential PET-MAD, with D3's dispersion, relaxed 32 placings, and has a work of separation of 0.17 J/m² for this one", "SiS₂ ends, before relaxing and in one cell of its face, in S₂, Si₂ at 1.2 Å, S₂ at 2.3 Å, S₂ at 2.8 Å", "BaF₂ ends, before relaxing and in one cell of its face, in F, Ba at 0.9 Å, F at 1.8 Å"], "other_endings": [], "bonding": "shortest distance across 3.12 Å (F–S, the film's atom first); contacts within 1.17 times their covalent radii and 0.7 Å of both atoms' shortest: Ba–S 3.8 per nm² at 3.52–3.70 Å", "structure": {"cell_A": [[5.525, 9.494, 0.0], [-5.525, 9.494, 0.0], [0.0, 0.0, 56.0]], "symbols": "S S Si Si S S S S Si Si S S S S Si Si S S S S Si Si S S S S Si Si S S S S Si Si S S S S Si Si S S S S Si Si S S S S Si Si S S S S Si Si S S S S Si Si S S S S Si Si S S S S Si Si S S S S Si Si S S F Ba F F Ba F F Ba F F Ba F F Ba F F Ba F F Ba F F Ba F F Ba F F Ba F F Ba F F Ba F F Ba F F Ba F F Ba F F Ba F F Ba F F Ba F F Ba F F Ba F F Ba F F Ba F F Ba F F Ba F F Ba F F Ba F F Ba F F Ba F F Ba F F Ba F F Ba F F Ba F F Ba F F Ba F F Ba F F Ba F F Ba F F Ba F F Ba F F Ba F F Ba F F Ba F", "substrate_atoms": 84, "positions_from_the_learned_potential_A": [[2.78, 8.35, 6.96], [0.02, 1.13, 6.97], [-4.13, 9.48, 8.12], [-1.36, 9.48, 8.13], [-2.74, 10.62, 9.28], [0.02, 8.33, 9.27], [0.01, 3.62, 9.82], [2.77, 5.87, 9.83], [-1.37, 14.24, 11.0], [1.39, 4.74, 11.0], [0.01, 5.87, 12.17], [-2.75, 13.1, 12.16], [2.76, 8.37, 12.63], [-0.0, 1.13, 12.63], [-4.14, 9.49, 13.79], [-1.38, 9.49, 13.79], [-2.76, 10.62, 14.96], [-0.0, 8.37, 14.96], [-0.0, 3.62, 15.42], [2.76, 5.88, 15.42], [-1.38, 14.24, 16.58], [1.38, 4.75, 16.58], [-0.0, 5.88, 17.75], [-2.76, 13.11, 17.75], [2.76, 8.37, 18.21], [-0.0, 1.13, 18.21], [-4.14, 9.49, 19.37], [-1.38, 9.49, 19.37], [-2.76, 10.62, 20.54], [-0.0, 8.37, 20.54], [-0.02, 3.59, 21.0], [2.74, 5.86, 20.99], [-1.4, 14.23, 22.16], [1.36, 4.74, 22.15], [-0.02, 5.85, 23.33], [-2.78, 13.12, 23.34], [2.77, 8.28, 23.92], [-0.1, 1.19, 23.94], [-4.18, 9.55, 25.01], [-1.42, 9.5, 24.95], [-2.75, 10.73, 26.06], [0.03, 17.87, 26.2], [-2.75, 8.35, 6.96], [0.02, 10.62, 6.97], [1.4, 9.48, 8.12], [4.16, 9.48, 8.13], [2.78, 10.62, 9.28], [0.02, 17.82, 9.27], [0.01, 13.12, 9.82], [-2.75, 5.87, 9.83], [-1.37, 4.74, 11.0], [1.39, 14.24, 11.0], [0.01, 15.36, 12.17], [2.77, 13.1, 12.16], [-2.76, 8.37, 12.63], [-0.0, 10.62, 12.63], [1.38, 9.49, 13.79], [4.14, 9.49, 13.79], [2.76, 10.62, 14.96], [-0.0, 17.86, 14.96], [-0.0, 13.11, 15.42], [-2.76, 5.88, 15.42], [-1.38, 4.75, 16.58], [1.38, 14.24, 16.58], [-0.0, 15.37, 17.75], [2.76, 13.11, 17.75], [-2.76, 8.37, 18.21], [-0.0, 10.62, 18.21], [1.38, 9.49, 19.37], [4.14, 9.49, 19.37], [2.76, 10.62, 20.54], [-0.0, 17.86, 20.54], [-0.02, 13.09, 21.0], [-2.78, 5.86, 21.0], [-1.4, 4.73, 22.16], [1.36, 14.23, 22.17], [-0.02, 15.36, 23.33], [2.74, 13.11, 23.35], [-2.84, 8.4, 23.81], [0.03, 10.6, 23.85], [1.33, 9.39, 25.03], [4.1, 9.46, 25.09], [2.67, 10.5, 26.28], [-0.11, 8.23, 26.07], [0.43, 3.97, 49.04], [-1.16, 2.17, 48.08], [-4.32, 11.21, 47.07], [-1.15, 2.17, 45.38], [-4.32, 11.22, 44.38], [0.42, 3.99, 43.37], [-4.31, 11.21, 41.66], [0.42, 3.98, 40.66], [-1.16, 2.18, 39.67], [0.43, 3.98, 37.96], [-1.16, 2.17, 36.96], [-4.32, 11.22, 35.97], [-1.15, 2.17, 34.25], [-4.32, 11.21, 33.25], [0.42, 3.99, 32.25], [-4.32, 11.21, 30.57], [0.43, 3.99, 29.56], [-1.12, 2.19, 28.57], [-1.94, 10.76, 49.04], [-3.52, 8.95, 48.08], [-1.16, 8.5, 47.07], [-3.52, 8.95, 45.38], [-1.16, 8.5, 44.38], [-1.95, 10.77, 43.37], [-1.15, 8.5, 41.66], [-1.94, 10.76, 40.66], [-3.53, 8.96, 39.67], [-1.94, 10.76, 37.96], [-3.52, 8.96, 36.96], [-1.16, 8.51, 35.97], [-3.52, 8.95, 34.25], [-1.15, 8.5, 33.25], [-1.95, 10.77, 32.25], [-1.15, 8.5, 30.56], [-1.96, 10.77, 29.56], [-3.52, 8.92, 28.67], [5.16, 9.4, 49.04], [3.58, 7.59, 48.08], [0.42, 16.64, 47.07], [3.59, 7.59, 45.38], [0.42, 16.64, 44.38], [5.15, 9.41, 43.37], [0.43, 16.64, 41.66], [5.16, 9.41, 40.66], [3.58, 7.6, 39.67], [5.16, 9.4, 37.96], [3.58, 7.6, 36.96], [0.42, 16.64, 35.97], [3.58, 7.6, 34.25], [0.42, 16.64, 33.25], [5.15, 9.41, 32.24], [0.41, 16.63, 30.56], [5.14, 9.4, 29.54], [3.54, 7.59, 28.55], [-2.73, 6.69, 49.04], [1.21, 14.37, 48.08], [-1.95, 4.43, 47.07], [1.22, 14.38, 45.38], [-1.95, 4.43, 44.38], [-2.74, 6.7, 43.37], [-1.94, 4.43, 41.66], [-2.73, 6.7, 40.66], [1.21, 14.38, 39.67], [-2.73, 6.69, 37.96], [1.21, 14.38, 36.96], [-1.95, 4.44, 35.97], [1.22, 14.38, 34.25], [-1.94, 4.43, 33.26], [-2.74, 6.7, 32.25], [-1.93, 4.42, 30.57], [-2.74, 6.68, 29.58], [1.21, 14.39, 28.57], [-1.15, 14.82, 49.04], [-2.73, 13.02, 48.08], [-0.37, 12.57, 47.07], [-2.73, 13.02, 45.38], [-0.37, 12.57, 44.38], [-1.16, 14.84, 43.37], [-0.36, 12.57, 41.66], [-1.16, 14.83, 40.66], [-2.74, 13.03, 39.67], [-1.15, 14.83, 37.96], [-2.73, 13.02, 36.96], [-0.37, 12.58, 35.97], [-2.73, 13.02, 34.25], [-0.37, 12.57, 33.25], [-1.17, 14.84, 32.24], [-0.36, 12.58, 30.56], [-1.16, 14.83, 29.53], [-2.74, 13.04, 28.58], [2.01, 12.11, 49.04], [0.42, 10.3, 48.08], [2.79, 9.86, 47.07], [0.43, 10.31, 45.38], [2.79, 9.86, 44.38], [2.0, 12.12, 43.37], [2.8, 9.86, 41.66], [2.0, 12.12, 40.66], [0.42, 10.32, 39.67], [2.01, 12.12, 37.96], [0.42, 10.31, 36.96], [2.79, 9.86, 35.97], [0.43, 10.31, 34.25], [2.78, 9.86, 33.24], [2.0, 12.13, 32.24], [2.78, 9.86, 30.54], [2.01, 12.13, 29.53], [0.39, 10.37, 28.6], [1.22, 8.04, 49.04], [-0.37, 6.24, 48.08], [2.0, 5.79, 47.07], [-0.36, 6.24, 45.38], [2.0, 5.79, 44.38], [1.21, 8.06, 43.37], [2.01, 5.79, 41.66], [1.21, 8.05, 40.66], [-0.37, 6.25, 39.67], [1.22, 8.05, 37.96], [-0.37, 6.24, 36.96], [2.0, 5.79, 35.97], [-0.36, 6.24, 34.25], [2.0, 5.8, 33.24], [1.2, 8.06, 32.23], [2.01, 5.81, 30.55], [1.19, 8.07, 29.51], [-0.38, 6.23, 28.59]], "relaxed_positions_A": [[2.78, 8.35, 6.96], [0.02, 1.13, 6.97], [-4.13, 9.48, 8.12], [-1.36, 9.48, 8.13], [-2.74, 10.62, 9.28], [0.02, 8.33, 9.27], [0.01, 3.62, 9.82], [2.77, 5.87, 9.83], [-1.37, 14.24, 11.0], [1.39, 4.74, 11.0], [0.01, 5.87, 12.17], [-2.75, 13.1, 12.16], [2.76, 8.37, 12.63], [0.0, 1.13, 12.63], [-4.14, 9.49, 13.79], [-1.38, 9.49, 13.79], [-2.76, 10.62, 14.96], [0.0, 8.37, 14.96], [0.0, 3.62, 15.42], [2.76, 5.88, 15.42], [-1.38, 14.24, 16.58], [1.38, 4.75, 16.58], [0.0, 5.88, 17.75], [-2.76, 13.11, 17.75], [2.76, 8.37, 18.21], [0.0, 1.13, 18.21], [-4.14, 9.49, 19.37], [-1.38, 9.49, 19.37], [-2.76, 10.62, 20.54], [0.0, 8.37, 20.54], [-0.02, 3.59, 20.99], [2.74, 5.87, 20.98], [-1.4, 14.24, 22.16], [1.36, 4.74, 22.15], [-0.02, 5.86, 23.32], [-2.78, 13.12, 23.34], [2.76, 8.28, 23.91], [-0.1, 1.19, 23.94], [-4.18, 9.55, 25.01], [-1.42, 9.49, 24.94], [-2.74, 10.73, 26.06], [0.02, 17.86, 26.21], [-2.75, 8.35, 6.96], [0.02, 10.62, 6.97], [1.4, 9.48, 8.12], [4.16, 9.48, 8.13], [2.78, 10.62, 9.28], [0.02, 17.82, 9.27], [0.01, 13.12, 9.82], [-2.75, 5.87, 9.83], [-1.37, 4.74, 11.0], [1.39, 14.24, 11.0], [0.01, 15.36, 12.17], [2.77, 13.1, 12.16], [-2.76, 8.37, 12.63], [0.0, 10.62, 12.63], [1.38, 9.49, 13.79], [4.14, 9.49, 13.79], [2.76, 10.62, 14.96], [0.0, 17.86, 14.96], [0.0, 13.11, 15.42], [-2.76, 5.88, 15.42], [-1.38, 4.75, 16.58], [1.38, 14.24, 16.58], [0.0, 15.37, 17.75], [2.76, 13.11, 17.75], [-2.76, 8.37, 18.21], [0.0, 10.62, 18.21], [1.38, 9.49, 19.37], [4.14, 9.49, 19.37], [2.76, 10.62, 20.54], [0.0, 17.86, 20.54], [-0.02, 13.1, 21.0], [-2.78, 5.86, 20.99], [-1.4, 4.73, 22.16], [1.36, 14.23, 22.16], [-0.02, 15.36, 23.33], [2.74, 13.11, 23.35], [-2.85, 8.4, 23.8], [0.03, 10.6, 23.83], [1.33, 9.4, 25.02], [4.1, 9.46, 25.09], [2.67, 10.5, 26.27], [-0.11, 8.23, 26.06], [0.43, 3.98, 49.04], [-1.16, 2.17, 48.08], [-4.32, 11.22, 47.06], [-1.15, 2.17, 45.38], [-4.32, 11.22, 44.37], [0.42, 3.99, 43.37], [-4.31, 11.21, 41.65], [0.42, 3.98, 40.66], [-1.16, 2.18, 39.66], [0.43, 3.98, 37.95], [-1.16, 2.18, 36.96], [-4.32, 11.22, 35.96], [-1.15, 2.17, 34.25], [-4.32, 11.22, 33.25], [0.42, 3.99, 32.23], [-4.32, 11.21, 30.56], [0.43, 3.99, 29.55], [-1.12, 2.19, 28.57], [-1.94, 10.76, 49.04], [-3.52, 8.95, 48.08], [-1.16, 8.5, 47.06], [-3.52, 8.95, 45.38], [-1.16, 8.5, 44.37], [-1.95, 10.77, 43.37], [-1.15, 8.5, 41.65], [-1.95, 10.77, 40.66], [-3.53, 8.96, 39.66], [-1.94, 10.76, 37.95], [-3.52, 8.96, 36.96], [-1.16, 8.51, 35.96], [-3.52, 8.95, 34.25], [-1.16, 8.51, 33.25], [-1.95, 10.77, 32.24], [-1.15, 8.5, 30.56], [-1.96, 10.77, 29.56], [-3.52, 8.92, 28.66], [5.16, 9.4, 49.04], [3.58, 7.59, 48.08], [0.42, 16.64, 47.06], [3.59, 7.6, 45.38], [0.42, 16.64, 44.37], [5.15, 9.41, 43.37], [0.43, 16.64, 41.65], [5.16, 9.41, 40.66], [3.58, 7.6, 39.66], [5.16, 9.41, 37.95], [3.58, 7.6, 36.96], [0.42, 16.65, 35.96], [3.58, 7.6, 34.25], [0.42, 16.64, 33.25], [5.15, 9.41, 32.23], [0.41, 16.63, 30.56], [5.15, 9.4, 29.55], [3.54, 7.6, 28.55], [-2.73, 6.69, 49.04], [1.21, 14.37, 48.08], [-1.95, 4.43, 47.06], [1.22, 14.38, 45.38], [-1.95, 4.44, 44.37], [-2.74, 6.7, 43.37], [-1.94, 4.43, 41.65], [-2.73, 6.7, 40.66], [1.21, 14.39, 39.66], [-2.73, 6.69, 37.95], [1.21, 14.38, 36.96], [-1.95, 4.44, 35.96], [1.22, 14.38, 34.25], [-1.94, 4.43, 33.25], [-2.74, 6.7, 32.24], [-1.93, 4.42, 30.57], [-2.73, 6.68, 29.57], [1.21, 14.39, 28.58], [-1.15, 14.83, 49.04], [-2.74, 13.02, 48.08], [-0.37, 12.57, 47.06], [-2.73, 13.02, 45.38], [-0.37, 12.57, 44.37], [-1.16, 14.84, 43.37], [-0.36, 12.57, 41.65], [-1.16, 14.83, 40.66], [-2.74, 13.03, 39.66], [-1.15, 14.83, 37.95], [-2.73, 13.03, 36.96], [-0.37, 12.58, 35.96], [-2.73, 13.02, 34.25], [-0.37, 12.58, 33.24], [-1.17, 14.84, 32.22], [-0.36, 12.58, 30.55], [-1.16, 14.84, 29.52], [-2.74, 13.03, 28.59], [2.01, 12.11, 49.04], [0.42, 10.31, 48.08], [2.79, 9.86, 47.06], [0.43, 10.31, 45.38], [2.79, 9.86, 44.37], [2.0, 12.13, 43.37], [2.79, 9.86, 41.65], [2.0, 12.12, 40.66], [0.42, 10.32, 39.66], [2.01, 12.12, 37.95], [0.42, 10.31, 36.96], [2.79, 9.87, 35.96], [0.43, 10.31, 34.25], [2.79, 9.86, 33.24], [2.0, 12.13, 32.23], [2.78, 9.86, 30.55], [2.01, 12.13, 29.53], [0.39, 10.37, 28.59], [1.22, 8.04, 49.04], [-0.37, 6.24, 48.08], [2.0, 5.79, 47.06], [-0.36, 6.24, 45.38], [2.0, 5.79, 44.37], [1.21, 8.06, 43.37], [2.01, 5.79, 41.65], [1.21, 8.05, 40.66], [-0.37, 6.25, 39.66], [1.22, 8.05, 37.95], [-0.37, 6.25, 36.96], [2.0, 5.8, 35.96], [-0.36, 6.24, 34.25], [2.0, 5.8, 33.24], [1.2, 8.06, 32.22], [2.01, 5.81, 30.55], [1.2, 8.07, 29.52], [-0.38, 6.23, 28.61]], "largest_force_eV_per_A": 0.017}, "notes_on_the_results": {"warnings": ["In the slab of BaF₂, the elements' potentials have shifted from the bulk's by amounts that differ by 0.37 eV, and their mean places its edges."]}, "run_times": ["structure search with the learned potential PET-MAD and D3 (210 atoms): 535 s on 16 vCPUs (AMD EPYC).", "r²SCAN+rVV10 potentials and edges of a bulk crystal in our DFT code, 2 runs (3 to 6 atoms): 4 to 10 s each on 16 vCPUs (AMD EPYC).", "HSE06 band edges of a bulk crystal in our DFT code, 2 runs (3 to 6 atoms): 6 to 7 s each on 16 vCPUs (AMD EPYC).", "r²SCAN+rVV10 relaxation of a slab in our DFT code, 3 runs (84 to 210 atoms): 41 to 286 s each on 16 vCPUs (AMD EPYC, Intel Xeon).", "r²SCAN+rVV10 single point of a slab in our DFT code, 3 runs (84 to 210 atoms): 38 to 189 s each on 16 vCPUs (AMD EPYC, Intel Xeon)."]}